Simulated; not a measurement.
{"formula": "Ca2AuGa3", "space_group": "Cm", "property": "Bader charges", "method": {"name": "r²SCAN, with Bader's analysis of the density", "program": "our DFT code", "known_error": "In our tests on over 100 crystals, our DFT code's and VASP's mean charges of an element differed by 0.01 e in the median, and by about 0.3 e at most, in perchlorates, where our DFT code's match a calculation with all the electrons."}, "notes": ["Sites are numbered by element in the order of the structure's list, and are given only where an element's atoms differ by 0.05 e or more.", "A Bader charge is not an oxidation state: in a salt it's usually smaller, and in an alloy it also counts how the atoms share the space.", "Our own script averages the atoms' charges, and gives any maximum of the density on a bond between two like atoms of a non-metal or metalloid to those atoms.", "Electrons between the atoms, as in an electride, count as an atom's unless the density has a maximum there.", "The values leave out spin–orbit coupling."], "caution": "The crystal's structure or ground state is in some doubt; see the notes after the results.", "values": {"mean_charges_e": {"Ca": 1.38, "Au": -1.38, "Ga": -0.46}, "charges_of_unlike_sites_e": {"Ga1": -0.59, "Ga2": -0.52, "Ga3": -0.27}, "mean_basin_volumes_Å3": {"Ca": 14.0, "Au": 29.9, "Ga": 23.0}}, "structure": {"cell": {"a": 10.614, "b": 4.441, "c": 7.262, "beta": 132.22}, "sites": [["Ca", "2a", 0, 0, 0], ["Ca", "2a", 0.0883, 0, 0.5947], ["Au", "2a", 0.3808, 0, 0.5918], ["Ga", "2a", 0.3835, 0, 0.1914], ["Ga", "2a", 0.7083, 0, 0.0204], ["Ga", "2a", 0.7084, 0, 0.4011]], "relaxed_in": "r²SCAN", "starting_structure": "a guess, made by putting other elements into another crystal's structure, and relaxing or resizing it with learned potentials"}, "ground_state": {"method": "r²SCAN", "program": "our DFT code", "energy_above_hull_meV_per_atom": 5, "magnetic_order": "none"}, "notes_on_the_results": {"notes": ["The remaining notes are on the crystal's structure and ground state.", "Learned potentials relaxed some other structures of this formula and put them higher, and DFT didn't calculate them, so one may still be lower."]}, "run_times": {"this_property": ["Our DFT code, r²SCAN single point with Bader charges (6 atoms, 768 k-points): 44 s on 4 vCPUs (AMD EPYC)."]}}